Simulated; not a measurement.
{"material": "Fm-3m SrS(100) on P6₃mc KSnAs(10-10)", "family": "junctions of semiconductors and insulators", "design": {"substrate": "KSnAs", "film": "SrS", "fit": 1}, "method": "One abrupt interface between two stoichiometric slabs in vacuum, at 0 K, with the film strained to the substrate. Indices are on the axes of each space group's standard setting. Each crystal was relaxed beforehand in r²SCAN+rVV10 in VASP. The learned potential PET-MAD ranked its faces and endings, and with D3 chose the arrangement, and but for magnetic metals and some other magnets set the film's thinning and inner displacements and each slab's far face, which DFT holds as they are. r²SCAN+rVV10 in our DFT code (PAW, 480 eV, dipole correction) relaxed up to 6 Å on each side of the interface, and the same atoms of each slab alone, for up to three pairs of endings. The values are those of the pair with the highest work of separation less the cost of its two cuts, which is the potential's less what the bare slabs gain in DFT. Band edges are those of the unstrained bulk crystals in HSE06, plus any spin–orbit shift from r²SCAN in VASP, lined up by the atoms' potentials in each slab's middle, and followed to the interface along any field there.", "check_against_measurements": {"summary": "The valence offsets were compared with published measurements on 103 pairs, whatever face was measured, and the conduction offsets on 40, many of them derived from measured gaps. They were 0.91 and 0.93 eV off (root mean square). Half of the valence offsets were within 0.38 eV, but 19 missed by over 1 eV, and the worst by 3.9 eV. Sorted afterwards, those with a face that is said to be made neutral by a partly filled plane, or with a warning of a field, did no better than predicting no change, and those with a gap of over 6 eV were about 1.2 eV off. The work and the dipole are unchecked. About a fifth of the library was added after this comparison: most of its magnets, ordered alloys and semimetals, every crystal of over 24 atoms, and those with Pr, Nd or a noble gas.", "properties": {"valence offset": {"bar": "missed, with a mean error in a change of 0.92 eV, against a bar of 0.35 and 1.76 for predicting no change", "least_change_taken_as_resolved": "0.95 eV"}, "conduction offset": {"bar": "missed, with a mean error in a change of 0.70 eV, against a bar of 0.35 and 1.42 for predicting no change", "least_change_taken_as_resolved": "0.95 eV"}}}, "known_limit": "Our DFT code often warns that a k-mesh, which is shifted off Γ, lacks the crystal's symmetry. For 107 bulk crystals with that warning, the HSE06 gaps were within 0.1 eV of VASP's. Its effect on the slabs is untested.", "warnings": ["Nothing tests how far the two crystals would react in time, or whether this interface could be grown. Other faces, endings or oxygen contents can give very different values."], "caution": "Some of these results are doubtful; see the notes after them.", "substrate": {"formula": "KSnAs", "space_group": "P6_3mc", "lattice_lengths_A": [4.12, 4.12, 12.69], "face": "(10-10)", "cells_in_the_ending": 1, "outer_planes_before_relaxing": "Sn, KAs at 1.2 Å, KAs at 2.4 Å (the cut goes through a plane of Sn₂, and leaves it partly filled, with Sn)", "on_the_relaxed_bare_face": "each element's outermost atom lies at a depth of 0.0 Å for Sn, 0.0 Å for K and 0.4 Å for As", "hse06_gap_eV": 0.86, "r2scan_rvv10_gap_without_spin_orbit_coupling_eV": 0.72, "spin_orbit_coupling_included": true, "bare_ionisation_energy_eV": 3.02, "bare_electron_affinity_eV": 2.16}, "film": {"formula": "SrS", "space_group": "Fm-3m", "lattice_lengths_A": [6.025, 6.025, 6.025], "face": "(100)", "cells_in_the_ending": 1, "outer_planes_before_relaxing": "SrS, SrS at 3.0 Å", "on_the_relaxed_bare_face": "each element's outermost atom lies at a depth of 0.0 Å for S and 0.0 Å for Sr", "note": "The lattice lengths are the unstrained crystal's, and the bare levels the strained film's.", "hse06_gap_eV": 3.42, "r2scan_rvv10_gap_without_spin_orbit_coupling_eV": 2.86, "spin_orbit_coupling_included": true, "bare_ionisation_energy_eV": 5.01, "bare_electron_affinity_eV": 1.59}, "fit": "3 cells of SrS(100) on 1 of KSnAs(10-10), with [011] along [1-210], in 52.3 Å² and 78 atoms; the film is strained by −0.7% and −3.3% in the plane and +0.9% along its normal", "values": {"valence_offset_eV": -2.56, "conduction_offset_eV": 0.0, "work_of_separation_J_per_m2": 0.55, "shortest_distance_across_A": 2.65, "interface_dipole_eV": -0.57, "alignment": "between types I and II, as the two conduction edges are nearly level"}, "standard_errors": {}, "definitions": {"valence_offset_eV": "The film's valence edge less the substrate's.", "conduction_offset_eV": "The film's conduction edge less the substrate's.", "work_of_separation_J_per_m2": "The energy to part the interface into two relaxed slabs, with the film still strained.", "shortest_distance_across_A": "The shortest distance between an atom of the substrate and one of the film.", "interface_dipole_eV": "How far joining raises the film's levels against the substrate's, from where a common vacuum level puts them."}, "search": ["the learned potential PET-MAD, with D3's dispersion, relaxed 32 placings, and has a work of separation of 0.52 J/m² for this one", "KSnAs ends, before relaxing and in one cell of its face, in Sn, KAs at 1.2 Å, KAs at 2.4 Å (the cut goes through a plane of Sn₂, and leaves it partly filled, with Sn)", "SrS ends, before relaxing and in one cell of its face, in SrS, SrS at 3.0 Å"], "other_endings": [], "bonding": "shortest distance across 2.65 Å (S–Sn, the film's atom first); contacts within 1.17 times their covalent radii and 0.7 Å of both atoms' shortest: S–Sn 1.9 per nm² at 2.65 Å, Sr–As 1.9 per nm² at 3.26 Å, S–K 3.8 per nm² at 3.43–3.58 Å, Sr–K 3.8 per nm² at 3.62–3.93 Å", "structure": {"cell_A": [[4.12, 0.0, 0.0], [0.0, 12.69, 0.0], [0.0, 0.0, 56.0]], "symbols": "Sn K As K As Sn Sn K As K As Sn Sn K As K As Sn Sn K As K As Sn Sn K As K As Sn Sn K As K As Sn Sn K As K As Sn Sr S Sr S Sr S Sr S Sr S Sr S Sr S Sr S Sr S Sr S Sr S Sr S Sr S Sr S Sr S Sr S Sr S Sr S", "substrate_atoms": 42, "positions_from_the_learned_potential_A": [[2.03, 10.26, 7.51], [4.11, 0.61, 7.55], [4.09, 8.61, 7.85], [2.04, 6.09, 8.69], [2.05, 2.59, 8.92], [0.01, 9.98, 10.25], [4.11, 3.63, 10.25], [2.06, 0.16, 11.23], [2.07, 8.62, 11.42], [0.0, 6.35, 12.61], [0.0, 2.27, 12.61], [2.06, 9.93, 13.8], [2.06, 3.59, 13.8], [4.12, 0.0, 14.99], [4.12, 8.61, 14.99], [2.06, 6.35, 16.18], [2.06, 2.27, 16.18], [0.0, 9.93, 17.36], [0.0, 3.59, 17.36], [2.06, 0.0, 18.55], [2.06, 8.61, 18.55], [0.0, 6.35, 19.74], [0.0, 2.27, 19.74], [2.06, 9.93, 20.93], [2.06, 3.59, 20.93], [4.12, 0.0, 22.12], [4.12, 8.61, 22.12], [2.06, 6.35, 23.31], [2.06, 2.27, 23.31], [0.0, 9.93, 24.5], [0.0, 3.59, 24.5], [2.06, 0.0, 25.69], [2.06, 8.61, 25.69], [0.01, 6.5, 26.97], [0.05, 2.24, 26.84], [1.99, 10.0, 28.06], [2.12, 3.57, 27.93], [0.11, 12.24, 29.81], [4.01, 8.92, 29.44], [1.95, 6.71, 30.29], [2.19, 2.14, 30.27], [0.15, 3.72, 30.97], [0.5, 7.42, 48.45], [2.56, 5.31, 48.49], [2.56, 9.54, 45.49], [0.5, 7.42, 45.47], [0.5, 7.42, 42.45], [2.56, 9.53, 42.45], [2.56, 9.53, 39.41], [0.5, 7.42, 39.41], [0.5, 7.47, 36.37], [2.56, 9.54, 36.26], [2.6, 9.53, 33.03], [0.52, 7.37, 33.3], [0.5, 3.19, 48.45], [2.56, 1.08, 48.49], [2.56, 5.31, 45.49], [0.5, 3.19, 45.47], [0.5, 3.19, 42.45], [2.56, 5.3, 42.45], [2.56, 5.3, 39.41], [0.5, 3.19, 39.41], [0.49, 3.16, 36.49], [2.56, 5.31, 36.44], [2.56, 5.34, 33.59], [0.45, 3.18, 33.54], [0.5, 11.65, 48.45], [2.56, 9.54, 48.49], [2.56, 1.08, 45.49], [0.5, 11.65, 45.47], [0.5, 11.65, 42.45], [2.56, 1.07, 42.45], [2.56, 1.07, 39.41], [0.5, 11.65, 39.41], [0.5, 11.62, 36.31], [2.55, 1.07, 36.35], [2.53, 1.04, 33.35], [0.49, 11.67, 33.21]], "relaxed_positions_A": [[2.03, 10.26, 7.51], [4.11, 0.61, 7.55], [4.09, 8.61, 7.85], [2.04, 6.09, 8.69], [2.05, 2.59, 8.92], [0.01, 9.98, 10.25], [4.11, 3.63, 10.25], [2.06, 0.16, 11.23], [2.07, 8.62, 11.42], [0.0, 6.35, 12.61], [0.0, 2.27, 12.61], [2.06, 9.93, 13.8], [2.06, 3.59, 13.8], [4.12, 0.0, 14.99], [4.12, 8.61, 14.99], [2.06, 6.35, 16.18], [2.06, 2.27, 16.18], [0.0, 9.93, 17.36], [0.0, 3.59, 17.36], [2.06, 0.0, 18.55], [2.06, 8.61, 18.55], [0.0, 6.35, 19.74], [0.0, 2.27, 19.74], [2.06, 9.93, 20.93], [2.06, 3.59, 20.93], [4.12, 0.0, 22.12], [4.12, 8.61, 22.12], [2.06, 6.35, 23.31], [2.06, 2.27, 23.31], [0.0, 9.93, 24.5], [0.0, 3.59, 24.5], [2.06, 0.0, 25.69], [2.06, 8.61, 25.69], [-0.0, 6.56, 26.99], [0.05, 2.21, 26.86], [1.99, 10.01, 28.06], [2.12, 3.59, 27.9], [0.08, 12.31, 29.71], [4.01, 8.96, 29.49], [1.94, 6.72, 30.26], [2.19, 2.14, 30.27], [0.15, 3.71, 30.96], [0.48, 7.43, 48.43], [2.54, 5.31, 48.48], [2.53, 9.54, 45.47], [0.47, 7.43, 45.45], [0.47, 7.43, 42.43], [2.53, 9.54, 42.43], [2.53, 9.54, 39.39], [0.47, 7.43, 39.39], [0.48, 7.49, 36.34], [2.53, 9.55, 36.29], [2.58, 9.54, 32.92], [0.5, 7.38, 33.31], [0.48, 3.2, 48.43], [2.54, 1.08, 48.48], [2.53, 5.31, 45.47], [0.47, 3.2, 45.45], [0.47, 3.2, 42.43], [2.53, 5.31, 42.43], [2.53, 5.31, 39.39], [0.47, 3.2, 39.39], [0.46, 3.17, 36.46], [2.53, 5.31, 36.43], [2.53, 5.34, 33.56], [0.42, 3.19, 33.54], [0.48, 11.66, 48.43], [2.54, 9.54, 48.48], [2.53, 1.08, 45.47], [0.47, 11.66, 45.45], [0.47, 11.66, 42.43], [2.53, 1.08, 42.43], [2.53, 1.08, 39.39], [0.47, 11.66, 39.39], [0.47, 11.62, 36.27], [2.52, 1.07, 36.35], [2.5, 1.05, 33.32], [0.47, 11.68, 33.21]], "largest_force_eV_per_A": 0.036}, "notes_on_the_results": {"warnings": ["Alone, the slab of KSnAs has states deep in its gap, as a face that isn't fully reconstructed does. Its bare levels, the dipole and the work may therefore be far from a real surface's, and so may the line-up where the crystals hardly bond.", "The joined cell has next to no gap in r²SCAN, so the offsets depend on how the states there are filled."]}, "run_times": ["structure search with the learned potential PET-MAD and D3 (78 atoms): 77 s on 16 vCPUs (AMD EPYC).", "r²SCAN+rVV10 potentials and edges of a bulk crystal in our DFT code, 2 runs (2 to 6 atoms): 4 to 12 s each on 16 vCPUs (AMD EPYC, Intel Xeon).", "HSE06 band edges of a bulk crystal in our DFT code, 2 runs (2 to 6 atoms): 4 to 14 s each on 16 vCPUs (AMD EPYC).", "r²SCAN+rVV10 relaxation of a slab in our DFT code, 3 runs (36 to 78 atoms): 48 to 241 s each on 16 vCPUs (Intel Xeon).", "r²SCAN+rVV10 single point of a slab in our DFT code, 3 runs (36 to 78 atoms): 28 to 118 s each on 16 vCPUs (Intel Xeon)."]}